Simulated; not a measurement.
{"series": "Adsorption of H2S on monoclinic ZrO₂(001)", "what_changes": "how the surface is ended", "about": "These values are gathered from the members' own records, and the series may have further members that aren't given here. A pair of members is compared in the methods that have both. The methods disagree on it if two put it in opposite orders, each by more than any stated margin, and it's otherwise too close to tell if one is within that margin. Signs are counted likewise. A percentage is null where the mean size is within the margin. Agreement between methods doesn't show that they're right.", "quantities": [{"quantity": "adsorption energy, in eV", "methods_and_checks": ["Plane-wave PAW DFT, with one adsorbate in a periodic slab's cell. A learned potential proposed the poses, r²SCAN+rVV10 relaxed the best, and the other functionals took its lowest structure, which they relaxed again on metals and left as it was elsewhere, so another form may be lower in them. Each value is for the lowest structure found in which the adsorbate stays whole, counted from the clean slab and the free adsorbate, and is negative for binding. A member that reacted in every start, or in effect in its lowest structure, is missing. Reactions weren't searched for and no barrier was calculated, so a member with no remark on a lower product may be only metastable too. Members can also differ in their cell, as each one's coverage shows, and unlike surfaces in their slab's thickness and in how fully they're ended."], "members": [{"member": "bare monoclinic ZrO₂(001)", "note": "0.9 per nm²; S bonded to the surface's Zr at 2.80 Å, hydrogen-bonded; counted from a metastable form of the clean slab; the search also met a lower product of a reaction, at -2.45 eV in r²SCAN+rVV10; its class is unchecked against measurements", "r²SCAN+rVV10": -0.99, "rev-vdW-DF2": -0.86, "RPBE-D3": -0.73, "HSE06-D3": -1.04, "ωB97M-V": -0.94}, {"member": "fluorinated monoclinic ZrO₂(001), with 7.5 bridging F per nm²", "note": "0.9 per nm²; S bonded to the surface's Zr at 2.83 Å, hydrogen-bonded; its class is unchecked against measurements", "r²SCAN+rVV10": -0.87, "rev-vdW-DF2": -0.77, "RPBE-D3": -0.68, "HSE06-D3": -0.9, "ωB97M-V": -0.84}, {"member": "hydroxylated monoclinic ZrO₂(001), with 7.5 bridging OH per nm²", "note": "0.9 per nm²; S bonded to the surface's Zr at 2.92 Å, hydrogen-bonded; its class is unchecked against measurements", "r²SCAN+rVV10": -0.64, "rev-vdW-DF2": -0.54, "RPBE-D3": -0.48, "HSE06-D3": -0.67, "ωB97M-V": -0.6}], "agreement": {"margin": 0.05, "all methods": {"on_each_member's_sign": {"agree": 3, "disagree": 0}, "on_each_pair's_order": {"agree": 2, "disagree": 0, "too_close_to_tell": 1}}, "rev-vdW-DF2 against r²SCAN+rVV10": {"on_each_member's_sign": {"agree": 3, "disagree": 0}, "on_each_pair's_order": {"agree": 3, "disagree": 0}, "mean_difference": 0.11, "mean_absolute_difference_as_percent_of_the_mean_size": 13.2, "mean_absolute_difference_in_changes_between_members_as_percent_of_their_mean_size": 8.6}, "RPBE-D3 against r²SCAN+rVV10": {"on_each_member's_sign": {"agree": 3, "disagree": 0}, "on_each_pair's_order": {"agree": 2, "disagree": 0, "too_close_to_tell": 1}, "mean_difference": 0.203, "mean_absolute_difference_as_percent_of_the_mean_size": 24.4, "mean_absolute_difference_in_changes_between_members_as_percent_of_their_mean_size": 28.6}, "HSE06-D3 against r²SCAN+rVV10": {"on_each_member's_sign": {"agree": 3, "disagree": 0}, "on_each_pair's_order": {"agree": 3, "disagree": 0}, "mean_difference": -0.0367, "mean_absolute_difference_as_percent_of_the_mean_size": 4.4, "mean_absolute_difference_in_changes_between_members_as_percent_of_their_mean_size": 5.7}, "ωB97M-V against r²SCAN+rVV10": {"on_each_member's_sign": {"agree": 3, "disagree": 0}, "on_each_pair's_order": {"agree": 3, "disagree": 0}, "mean_difference": 0.04, "mean_absolute_difference_as_percent_of_the_mean_size": 4.8, "mean_absolute_difference_in_changes_between_members_as_percent_of_their_mean_size": 5.7}}}]}